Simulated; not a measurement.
{"material": "Pnnm RuAs₂(010) on R-3m KTbS₂(0001)", "family": "junctions of semiconductors and insulators", "design": {"substrate": "KTbS2", "film": "RuAs2", "fit": 1}, "method": "One abrupt interface between two stoichiometric slabs in vacuum, at 0 K, with the film strained to the substrate. Indices are on the axes of each space group's standard setting. Each crystal was relaxed beforehand in r²SCAN+rVV10 in VASP. The learned potential PET-MAD ranked its faces and endings, and with D3 chose the arrangement, and but for magnetic metals and some other magnets set the film's thinning and inner displacements and each slab's far face, which DFT holds as they are. r²SCAN+rVV10 in our DFT code (PAW, 480 eV, dipole correction) relaxed up to 6 Å on each side of the interface, and the same atoms of each slab alone, for up to three pairs of endings. The values are those of the pair with the highest work of separation less the cost of its two cuts, which is the potential's less what the bare slabs gain in DFT. Band edges are those of the unstrained bulk crystals in HSE06, plus any spin–orbit shift from r²SCAN in VASP, lined up by the atoms' potentials in each slab's middle, and followed to the interface along any field there.", "check_against_measurements": {"summary": "The valence offsets were compared with published measurements on 103 pairs, whatever face was measured, and the conduction offsets on 40, many of them derived from measured gaps. They were 0.91 and 0.93 eV off (root mean square). Half of the valence offsets were within 0.38 eV, but 19 missed by over 1 eV, and the worst by 3.9 eV. Sorted afterwards, those with a face that is said to be made neutral by a partly filled plane, or with a warning of a field, did no better than predicting no change, and those with a gap of over 6 eV were about 1.2 eV off. The work and the dipole are unchecked. About a fifth of the library was added after this comparison: most of its magnets, ordered alloys and semimetals, every crystal of over 24 atoms, and those with Pr, Nd or a noble gas.", "properties": {"valence offset": {"bar": "missed, with a mean error in a change of 0.92 eV, against a bar of 0.35 and 1.76 for predicting no change", "least_change_taken_as_resolved": "0.95 eV"}, "conduction offset": {"bar": "missed, with a mean error in a change of 0.70 eV, against a bar of 0.35 and 1.42 for predicting no change", "least_change_taken_as_resolved": "0.95 eV"}}}, "known_limit": "Where our DFT code holds a lanthanide's 4f shell in the core, it uses pslibrary's PAW files with an added f projector. That projector was set by agreement with VASP, so a repeat in VASP isn't wholly independent.", "warnings": ["The 4f electrons of Tb are held in the core, as for a trivalent atom, by pslibrary's PAW files with an added f projector that was set by agreement with VASP.", "Nothing tests how far the two crystals would react in time, or whether this interface could be grown. Other faces, endings or oxygen contents can give very different values."], "caution": "Some of these results are doubtful; see the notes after them.", "substrate": {"formula": "KTbS2", "space_group": "R-3m", "lattice_lengths_A": [4.038, 4.038, 21.829], "face": "(0001)", "cells_in_the_ending": 2, "outer_planes_before_relaxing": "K, S₂ at 2.1 Å", "on_the_relaxed_bare_face": "each element's outermost atom lies at a depth of 0.0 Å for K, 1.8 Å for S and 3.3 Å for Tb", "hse06_gap_eV": 3.14, "r2scan_rvv10_gap_without_spin_orbit_coupling_eV": 2.6, "spin_orbit_coupling_included": true, "bare_ionisation_energy_eV": 2.39, "bare_electron_affinity_eV": -0.75}, "film": {"formula": "RuAs2", "space_group": "Pnnm", "lattice_lengths_A": [5.427, 6.193, 2.992], "face": "(010)", "cells_in_the_ending": 1, "outer_planes_before_relaxing": "As, Ru at 0.8 Å, As at 1.7 Å", "on_the_relaxed_bare_face": "each element's outermost atom lies at a depth of 0.0 Å for As and 1.0 Å for Ru", "note": "The lattice lengths are the unstrained crystal's, and the bare levels the strained film's.", "hse06_gap_eV": 1.0, "r2scan_rvv10_gap_without_spin_orbit_coupling_eV": 0.62, "spin_orbit_coupling_included": true, "bare_ionisation_energy_eV": 5.88, "bare_electron_affinity_eV": 4.88}, "fit": "7 cells of RuAs₂(010) on 8 of KTbS₂(0001), with [10-2] along [1-210], in 113.0 Å² and 264 atoms; the film is strained by +2.0% and −2.6% in the plane and +0.6% along its normal", "values": {"valence_offset_eV": -0.66, "conduction_offset_eV": -2.8, "work_of_separation_J_per_m2": 0.31, "shortest_distance_across_A": 3.23, "interface_dipole_eV": 2.83, "alignment": "staggered (type II), with the lower conduction edge in RuAs₂ and the higher valence edge in KTbS₂"}, "standard_errors": {"valence_offset_eV": 0.2, "conduction_offset_eV": 0.2, "interface_dipole_eV": 0.2}, "definitions": {"valence_offset_eV": "The film's valence edge less the substrate's.", "conduction_offset_eV": "The film's conduction edge less the substrate's.", "work_of_separation_J_per_m2": "The energy to part the interface into two relaxed slabs, with the film still strained.", "shortest_distance_across_A": "The shortest distance between an atom of the substrate and one of the film.", "interface_dipole_eV": "How far joining raises the film's levels against the substrate's, from where a common vacuum level puts them.", "standard_errors": "Rough allowances for tied endings, a field in a slab, charge in r²SCAN's bands or a semimetal's gap on the k-mesh. They aren't statistical, and leave out the method's own error."}, "search": ["the learned potential PET-MAD, with D3's dispersion, relaxed 32 placings, and has a work of separation of 0.50 J/m² for this one", "KTbS₂(0001) is made neutral by a partly filled outer plane, and ends, before relaxing and in 2 cells of its face, in K, S₂ at 2.1 Å", "RuAs₂ ends, before relaxing and in one cell of its face, in As, Ru at 0.8 Å, As at 1.7 Å", "the potential has no spin, and was given Y in place of Tb"], "other_endings": [], "bonding": "shortest distance across 3.23 Å (As–K, the film's atom first); contacts within 1.17 times their covalent radii and 0.7 Å of both atoms' shortest: As–K 5.3 per nm² at 3.23–3.59 Å, Ru–K 0.9 per nm² at 4.05 Å", "structure": {"cell_A": [[-8.076, 0.0, 0.0], [0.0, -13.989, 0.0], [0.0, 0.0, 61.44]], "symbols": "K S S Tb Tb S S K K S S Tb Tb S S K K S S Tb Tb S S K K S S Tb Tb S S K K S S Tb Tb S S K K S S Tb Tb S S K K S S Tb Tb S S K K S S Tb Tb S S K K S S Tb Tb S S K K S S Tb Tb S S K K S S Tb Tb S S K K S S Tb Tb S S K As Ru As As Ru As As Ru As As Ru As As Ru As As Ru As As Ru As As Ru As As Ru As As Ru As As Ru As As Ru As As Ru As As Ru As As Ru As As Ru As As Ru As As Ru As As Ru As As Ru As As Ru As As Ru As As Ru As As Ru As As Ru As As Ru As As Ru As As Ru As As Ru As As Ru As As Ru As As Ru As As Ru As As Ru As As Ru As As Ru As As Ru As As Ru As As Ru As As Ru As As Ru As As Ru As As Ru As As Ru As As Ru As As Ru As As Ru As As Ru As As Ru As As Ru As As Ru As As Ru As As Ru As As Ru As As Ru As As Ru As", "substrate_atoms": 96, "positions_from_the_learned_potential_A": [[-6.08, -10.51, 6.94], [-8.07, -11.65, 8.81], [-4.05, -11.66, 8.77], [-4.02, -9.32, 10.24], [-6.08, -12.84, 10.29], [-6.04, -10.48, 11.75], [-2.04, -10.5, 11.75], [-4.04, -11.66, 13.88], [0.0, -11.66, 13.88], [-6.06, -12.82, 16.03], [-4.04, -9.33, 16.03], [0.0, -13.99, 17.52], [-6.06, -10.49, 17.52], [-4.04, -11.66, 19.01], [-0.0, -11.66, 19.01], [-4.04, -9.33, 21.16], [-6.06, -12.82, 21.16], [-6.08, -10.49, 23.2], [-8.07, -13.98, 23.22], [-0.03, -11.66, 24.77], [-4.03, -11.65, 24.7], [-4.04, -9.33, 26.14], [-6.06, -12.8, 26.17], [-5.96, -10.48, 28.14], [-0.03, -7.01, 6.94], [-2.01, -8.15, 8.81], [-6.07, -8.17, 8.77], [-6.04, -5.82, 10.24], [-0.02, -9.34, 10.29], [-8.06, -6.98, 11.75], [-4.06, -7.0, 11.75], [-6.06, -8.16, 13.88], [-2.02, -8.16, 13.88], [-8.08, -9.33, 16.03], [-6.06, -5.83, 16.03], [-2.02, -10.49, 17.52], [0.0, -6.99, 17.52], [-6.06, -8.16, 19.01], [-2.02, -8.16, 19.01], [-6.06, -5.83, 21.16], [0.0, -9.33, 21.16], [-0.01, -6.99, 23.22], [-2.0, -10.47, 23.21], [-2.03, -8.17, 24.78], [-6.04, -8.15, 24.72], [-6.07, -5.84, 26.18], [-8.06, -9.31, 26.2], [-8.03, -6.98, 28.26], [-4.07, -0.02, 6.94], [-6.05, -1.16, 8.81], [-2.03, -1.17, 8.77], [-2.0, -12.82, 10.24], [-4.06, -2.34, 10.29], [-4.02, -13.98, 11.75], [-0.02, -0.01, 11.75], [-2.02, -1.17, 13.88], [-6.06, -1.17, 13.88], [-4.04, -2.33, 16.03], [-2.02, -12.82, 16.03], [-6.06, -3.5, 17.52], [-4.04, -13.99, 17.52], [-2.02, -1.17, 19.01], [-6.06, -1.17, 19.01], [-2.02, -12.82, 21.16], [-4.04, -2.33, 21.16], [-4.06, -0.02, 23.21], [-6.05, -3.49, 23.23], [-6.09, -1.19, 24.78], [-2.01, -1.17, 24.74], [-2.04, -12.82, 26.14], [-4.04, -2.32, 26.21], [-4.07, -13.91, 28.11], [-2.05, -3.51, 6.94], [-4.03, -4.66, 8.81], [-0.01, -4.67, 8.77], [-8.06, -2.32, 10.24], [-2.04, -5.84, 10.29], [-2.0, -3.49, 11.75], [-6.07, -3.51, 11.75], [0.0, -4.66, 13.88], [-4.04, -4.66, 13.88], [-2.02, -5.83, 16.03], [-8.08, -2.33, 16.03], [-4.04, -6.99, 17.52], [-2.02, -3.5, 17.52], [-0.0, -4.66, 19.01], [-4.04, -4.66, 19.01], [0.0, -2.33, 21.16], [-2.02, -5.83, 21.16], [-2.04, -3.51, 23.23], [-4.02, -6.98, 23.22], [-4.06, -4.68, 24.8], [-8.07, -4.65, 24.76], [-0.03, -2.34, 26.19], [-2.0, -5.82, 26.22], [-2.13, -3.55, 28.27], [-2.29, -11.16, 54.5], [-4.56, -11.45, 53.54], [-4.58, -13.8, 52.81], [-4.02, -10.81, 51.36], [-5.18, -0.5, 50.53], [-5.21, -12.19, 49.68], [-2.31, -11.19, 48.27], [-4.61, -11.5, 47.42], [-4.59, -13.82, 46.59], [-4.02, -10.82, 45.14], [-5.18, -0.51, 44.31], [-5.19, -12.19, 43.46], [-2.31, -11.19, 42.03], [-4.61, -11.5, 41.19], [-4.59, -13.82, 40.35], [-4.02, -10.82, 38.91], [-5.18, -0.51, 38.08], [-5.19, -12.19, 37.23], [-2.32, -11.19, 35.81], [-4.6, -11.49, 34.97], [-4.58, -13.81, 34.14], [-4.0, -10.79, 32.68], [-5.13, -0.46, 31.97], [-5.17, -12.17, 31.0], [-8.06, -13.16, 54.5], [-2.26, -13.45, 53.54], [-2.27, -1.81, 52.81], [-1.71, -12.81, 51.36], [-2.87, -2.5, 50.53], [-2.9, -0.2, 49.68], [-0.0, -13.18, 48.27], [-2.3, -13.5, 47.42], [-2.29, -1.83, 46.59], [-1.71, -12.82, 45.14], [-2.88, -2.51, 44.31], [-2.89, -0.2, 43.46], [-0.0, -13.18, 42.03], [-2.3, -13.5, 41.19], [-2.29, -1.83, 40.35], [-1.71, -12.82, 38.91], [-2.88, -2.51, 38.08], [-2.89, -0.2, 37.23], [-0.01, -13.19, 35.81], [-2.29, -13.49, 34.97], [-2.28, -1.82, 34.15], [-1.67, -12.77, 32.71], [-2.82, -2.46, 31.97], [-2.83, -0.18, 31.06], [-4.6, -9.16, 54.5], [-6.87, -9.46, 53.54], [-6.89, -11.8, 52.81], [-6.32, -8.81, 51.36], [-7.49, -12.49, 50.53], [-7.51, -10.19, 49.68], [-4.62, -9.19, 48.27], [-6.91, -9.5, 47.42], [-6.9, -11.82, 46.59], [-6.33, -8.82, 45.14], [-7.49, -12.5, 44.31], [-7.5, -10.19, 43.46], [-4.62, -9.19, 42.03], [-6.91, -9.5, 41.19], [-6.9, -11.82, 40.35], [-6.33, -8.82, 38.91], [-7.49, -12.5, 38.08], [-7.5, -10.19, 37.23], [-4.63, -9.19, 35.81], [-6.91, -9.5, 34.97], [-6.9, -11.81, 34.14], [-6.3, -8.79, 32.7], [-7.44, -12.44, 31.96], [-7.5, -10.13, 31.01], [-1.13, -5.16, 54.5], [-3.41, -5.46, 53.54], [-3.42, -7.8, 52.81], [-2.86, -4.82, 51.36], [-4.03, -8.49, 50.53], [-4.05, -6.2, 49.68], [-1.16, -5.19, 48.27], [-3.45, -5.51, 47.42], [-3.44, -7.82, 46.59], [-2.87, -4.82, 45.14], [-4.03, -8.5, 44.31], [-4.04, -6.19, 43.46], [-1.16, -5.19, 42.03], [-3.45, -5.51, 41.19], [-3.44, -7.82, 40.35], [-2.87, -4.82, 38.91], [-4.03, -8.5, 38.08], [-4.04, -6.19, 37.23], [-1.17, -5.2, 35.81], [-3.45, -5.5, 34.97], [-3.43, -7.82, 34.13], [-2.84, -4.81, 32.68], [-3.99, -8.45, 31.94], [-4.02, -6.15, 30.95], [-6.9, -7.16, 54.5], [-1.1, -7.46, 53.54], [-1.12, -9.8, 52.81], [-0.55, -6.82, 51.36], [-1.72, -10.49, 50.53], [-1.74, -8.19, 49.68], [-6.93, -7.19, 48.27], [-1.15, -7.5, 47.42], [-1.13, -9.82, 46.59], [-0.56, -6.82, 45.14], [-1.72, -10.5, 44.31], [-1.73, -8.19, 43.46], [-6.93, -7.19, 42.03], [-1.15, -7.5, 41.19], [-1.13, -9.82, 40.35], [-0.56, -6.82, 38.91], [-1.72, -10.5, 38.08], [-1.73, -8.19, 37.23], [-6.93, -7.19, 35.81], [-1.14, -7.5, 34.97], [-1.13, -9.81, 34.14], [-0.53, -6.8, 32.68], [-1.69, -10.44, 31.96], [-1.72, -8.14, 30.97], [-3.44, -3.17, 54.5], [-5.72, -3.46, 53.54], [-5.73, -5.8, 52.81], [-5.17, -2.82, 51.36], [-6.33, -6.5, 50.53], [-6.36, -4.2, 49.68], [-3.46, -3.19, 48.27], [-5.76, -3.51, 47.42], [-5.75, -5.82, 46.59], [-5.18, -2.83, 45.14], [-6.34, -6.5, 44.31], [-6.35, -4.2, 43.46], [-3.46, -3.19, 42.03], [-5.76, -3.51, 41.19], [-5.75, -5.82, 40.35], [-5.18, -2.83, 38.91], [-6.34, -6.5, 38.08], [-6.35, -4.2, 37.23], [-3.47, -3.2, 35.81], [-5.75, -3.5, 34.97], [-5.74, -5.82, 34.13], [-5.15, -2.81, 32.67], [-6.29, -6.45, 31.95], [-6.33, -4.18, 30.96], [-5.75, -1.17, 54.5], [-8.02, -1.46, 53.54], [-8.04, -3.8, 52.81], [-7.48, -0.82, 51.36], [-0.57, -4.5, 50.53], [-0.59, -2.2, 49.68], [-5.77, -1.19, 48.27], [-8.07, -1.51, 47.42], [-8.06, -3.82, 46.59], [-7.48, -0.83, 45.14], [-0.57, -4.5, 44.31], [-0.58, -2.2, 43.46], [-5.77, -1.19, 42.03], [-8.07, -1.51, 41.19], [-8.06, -3.82, 40.35], [-7.48, -0.83, 38.91], [-0.57, -4.5, 38.08], [-0.58, -2.2, 37.23], [-5.78, -1.2, 35.81], [-8.06, -1.5, 34.97], [-8.05, -3.82, 34.14], [-7.44, -0.79, 32.69], [-0.52, -4.46, 31.96], [-0.54, -2.17, 31.01]], "relaxed_positions_A": [[-6.08, -10.51, 6.94], [-8.07, -11.65, 8.81], [-4.05, -11.66, 8.77], [-4.02, -9.32, 10.24], [-6.08, -12.84, 10.29], [-6.04, -10.48, 11.75], [-2.04, -10.5, 11.75], [-4.04, -11.66, 13.88], [0.0, -11.66, 13.88], [-6.06, -12.82, 16.03], [-4.04, -9.33, 16.03], [0.0, -13.99, 17.52], [-6.06, -10.49, 17.52], [-4.04, -11.66, 19.01], [0.0, -11.66, 19.01], [-4.04, -9.33, 21.16], [-6.06, -12.82, 21.16], [-6.08, -10.49, 23.27], [-8.07, -13.99, 23.28], [-0.03, -11.66, 24.8], [-4.03, -11.65, 24.74], [-4.04, -9.33, 26.22], [-6.07, -12.8, 26.23], [-5.99, -10.49, 28.16], [-0.03, -7.01, 6.94], [-2.01, -8.15, 8.81], [-6.07, -8.17, 8.77], [-6.04, -5.82, 10.24], [-0.02, -9.34, 10.29], [-8.06, -6.98, 11.75], [-4.06, -7.0, 11.75], [-6.06, -8.16, 13.88], [-2.02, -8.16, 13.88], [-8.08, -9.33, 16.03], [-6.06, -5.83, 16.03], [-2.02, -10.49, 17.52], [0.0, -6.99, 17.52], [-6.06, -8.16, 19.01], [-2.02, -8.16, 19.01], [-6.06, -5.83, 21.16], [0.0, -9.33, 21.16], [-0.01, -6.99, 23.28], [-2.01, -10.47, 23.27], [-2.03, -8.16, 24.82], [-6.04, -8.15, 24.77], [-6.07, -5.85, 26.26], [-8.06, -9.32, 26.26], [-8.06, -7.03, 28.25], [-4.07, -0.02, 6.94], [-6.05, -1.16, 8.81], [-2.03, -1.17, 8.77], [-2.0, -12.82, 10.24], [-4.06, -2.34, 10.29], [-4.02, -13.98, 11.75], [-0.02, -0.01, 11.75], [-2.02, -1.17, 13.88], [-6.06, -1.17, 13.88], [-4.04, -2.33, 16.03], [-2.02, -12.82, 16.03], [-6.06, -3.5, 17.52], [-4.04, -13.99, 17.52], [-2.02, -1.17, 19.01], [-6.06, -1.17, 19.01], [-2.02, -12.82, 21.16], [-4.04, -2.33, 21.16], [-4.06, -0.02, 23.28], [-6.05, -3.5, 23.3], [-6.09, -1.18, 24.82], [-2.01, -1.16, 24.78], [-2.04, -12.82, 26.22], [-4.04, -2.32, 26.27], [-4.08, -13.93, 28.13], [-2.05, -3.51, 6.94], [-4.03, -4.66, 8.81], [-0.01, -4.67, 8.77], [-8.06, -2.32, 10.24], [-2.04, -5.84, 10.29], [-2.0, -3.49, 11.75], [-6.07, -3.51, 11.75], [0.0, -4.66, 13.88], [-4.04, -4.66, 13.88], [-2.02, -5.83, 16.03], [-8.08, -2.33, 16.03], [-4.04, -6.99, 17.52], [-2.02, -3.5, 17.52], [0.0, -4.66, 19.01], [-4.04, -4.66, 19.01], [0.0, -2.33, 21.16], [-2.02, -5.83, 21.16], [-2.04, -3.51, 23.3], [-4.02, -6.98, 23.29], [-4.06, -4.68, 24.84], [-8.06, -4.65, 24.8], [-0.03, -2.34, 26.26], [-2.0, -5.83, 26.29], [-2.07, -3.5, 28.24], [-2.27, -11.15, 54.6], [-4.54, -11.44, 53.64], [-4.56, -13.79, 52.9], [-4.0, -10.8, 51.45], [-5.16, -0.49, 50.62], [-5.19, -12.18, 49.78], [-2.29, -11.18, 48.36], [-4.59, -11.49, 47.52], [-4.57, -13.81, 46.68], [-4.0, -10.81, 45.24], [-5.16, -0.5, 44.4], [-5.17, -12.18, 43.56], [-2.29, -11.18, 42.13], [-4.59, -11.49, 41.28], [-4.57, -13.81, 40.45], [-4.0, -10.81, 39.0], [-5.16, -0.5, 38.17], [-5.17, -12.18, 37.33], [-2.31, -11.19, 35.9], [-4.59, -11.49, 35.06], [-4.57, -13.81, 34.24], [-3.99, -10.8, 32.77], [-5.12, -0.46, 32.07], [-5.16, -12.17, 31.07], [-8.04, -13.15, 54.6], [-2.24, -13.44, 53.64], [-2.25, -1.8, 52.9], [-1.69, -12.8, 51.45], [-2.85, -2.49, 50.62], [-2.88, -0.19, 49.78], [0.02, -13.18, 48.36], [-2.28, -13.49, 47.52], [-2.27, -1.82, 46.68], [-1.69, -12.81, 45.24], [-2.86, -2.5, 44.4], [-2.87, -0.19, 43.56], [0.02, -13.18, 42.13], [-2.28, -13.49, 41.28], [-2.27, -1.82, 40.45], [-1.69, -12.81, 39.0], [-2.86, -2.5, 38.17], [-2.87, -0.19, 37.33], [0.0, -13.19, 35.9], [-2.28, -13.49, 35.06], [-2.27, -1.82, 34.25], [-1.68, -12.79, 32.79], [-2.82, -2.46, 32.08], [-2.83, -0.19, 31.11], [-4.58, -9.15, 54.6], [-6.85, -9.45, 53.64], [-6.87, -11.79, 52.9], [-6.3, -8.8, 51.45], [-7.47, -12.48, 50.62], [-7.49, -10.18, 49.78], [-4.6, -9.18, 48.36], [-6.89, -9.49, 47.52], [-6.88, -11.81, 46.68], [-6.31, -8.81, 45.24], [-7.47, -12.49, 44.4], [-7.48, -10.18, 43.56], [-4.6, -9.18, 42.13], [-6.89, -9.49, 41.28], [-6.88, -11.81, 40.45], [-6.31, -8.81, 39.0], [-7.47, -12.49, 38.17], [-7.48, -10.18, 37.33], [-4.61, -9.19, 35.9], [-6.9, -9.49, 35.06], [-6.88, -11.81, 34.23], [-6.3, -8.79, 32.78], [-7.43, -12.43, 32.06], [-7.49, -10.13, 31.08], [-1.12, -5.16, 54.6], [-3.39, -5.45, 53.64], [-3.4, -7.79, 52.9], [-2.84, -4.81, 51.45], [-4.01, -8.49, 50.62], [-4.03, -6.19, 49.78], [-1.14, -5.18, 48.36], [-3.43, -5.5, 47.52], [-3.42, -7.81, 46.68], [-2.85, -4.81, 45.24], [-4.01, -8.49, 44.4], [-4.02, -6.18, 43.56], [-1.14, -5.18, 42.13], [-3.43, -5.5, 41.28], [-3.42, -7.81, 40.45], [-2.85, -4.81, 39.0], [-4.01, -8.49, 38.17], [-4.02, -6.18, 37.33], [-1.15, -5.2, 35.9], [-3.43, -5.5, 35.06], [-3.42, -7.81, 34.23], [-2.84, -4.83, 32.76], [-3.96, -8.44, 32.06], [-4.01, -6.15, 31.02], [-6.88, -7.15, 54.6], [-1.08, -7.45, 53.64], [-1.1, -9.79, 52.9], [-0.53, -6.81, 51.45], [-1.7, -10.48, 50.62], [-1.72, -8.19, 49.78], [-6.91, -7.18, 48.36], [-1.13, -7.49, 47.52], [-1.11, -9.81, 46.68], [-0.54, -6.81, 45.24], [-1.7, -10.49, 44.4], [-1.71, -8.18, 43.56], [-6.91, -7.18, 42.13], [-1.13, -7.49, 41.28], [-1.11, -9.81, 40.45], [-0.54, -6.81, 39.0], [-1.7, -10.49, 38.17], [-1.71, -8.18, 37.33], [-6.92, -7.19, 35.9], [-1.13, -7.5, 35.06], [-1.12, -9.81, 34.24], [-0.53, -6.81, 32.77], [-1.67, -10.44, 32.07], [-1.71, -8.15, 31.05], [-3.42, -3.16, 54.6], [-5.7, -3.45, 53.64], [-5.71, -5.79, 52.9], [-5.15, -2.81, 51.45], [-6.31, -6.49, 50.62], [-6.34, -4.19, 49.78], [-3.44, -3.18, 48.36], [-5.74, -3.5, 47.52], [-5.73, -5.81, 46.68], [-5.16, -2.82, 45.24], [-6.32, -6.49, 44.4], [-6.33, -4.19, 43.56], [-3.44, -3.18, 42.13], [-5.74, -3.5, 41.28], [-5.73, -5.81, 40.45], [-5.16, -2.82, 39.0], [-6.32, -6.49, 38.17], [-6.33, -4.19, 37.33], [-3.46, -3.2, 35.91], [-5.74, -3.5, 35.06], [-5.73, -5.82, 34.23], [-5.15, -2.83, 32.76], [-6.27, -6.44, 32.06], [-6.33, -4.17, 31.02], [-5.73, -1.16, 54.6], [-8.01, -1.45, 53.64], [-8.02, -3.79, 52.9], [-7.46, -0.81, 51.45], [-0.55, -4.49, 50.62], [-0.57, -2.19, 49.78], [-5.75, -1.18, 48.36], [-8.05, -1.5, 47.52], [-8.04, -3.82, 46.68], [-7.46, -0.82, 45.24], [-0.55, -4.5, 44.4], [-0.56, -2.19, 43.56], [-5.75, -1.18, 42.13], [-8.05, -1.5, 41.28], [-8.04, -3.82, 40.45], [-7.46, -0.82, 39.0], [-0.55, -4.5, 38.17], [-0.56, -2.19, 37.33], [-5.77, -1.2, 35.9], [-8.05, -1.5, 35.06], [-8.04, -3.82, 34.24], [-7.45, -0.81, 32.77], [-0.5, -4.44, 32.07], [-0.55, -2.17, 31.06]], "largest_force_eV_per_A": 0.048}, "notes_on_the_results": {"warnings": ["KTbS₂'s bare levels, and so the dipole, are those of its partly filled plane, and may be far from a real surface's. So may the line-up, where the crystals hardly bond.", "In r²SCAN's narrower gaps the two crystals' bands overlap, so charge that passes between them may make the offsets too small."]}, "run_times": ["structure search with the learned potential PET-MAD and D3 (264 atoms): 384 s on 16 vCPUs (AMD EPYC).", "r²SCAN+rVV10 potentials and edges of a bulk crystal in our DFT code, 2 runs (4 to 6 atoms): 4 to 9 s each on 16 vCPUs (AMD EPYC).", "HSE06 band edges of a bulk crystal in our DFT code (4 atoms): 38 s on 16 vCPUs (Intel Xeon).", "HSE06 band edges of a bulk crystal in our DFT code (6 atoms): 8 s on 16 vCPUs (AMD EPYC).", "r²SCAN+rVV10 relaxation of a slab in our DFT code, 2 runs (264 atoms): 2,119 to 3,697 s each on 60 vCPUs (Intel Xeon).", "r²SCAN+rVV10 single point of a slab in our DFT code (264 atoms): 1,147 s on 60 vCPUs (AMD EPYC).", "r²SCAN+rVV10 relaxation of a slab in our DFT code, 2 runs (96 to 168 atoms): 143 to 587 s each on 16 vCPUs (AMD EPYC).", "r²SCAN+rVV10 single point of a slab in our DFT code, 2 runs (96 to 168 atoms): 78 to 289 s each on 16 vCPUs (AMD EPYC).", "r²SCAN+rVV10 relaxation of a slab in our DFT code, with no result as it stopped with an error, 4 runs: 970 to 2,073 s each on 16 vCPUs (AMD EPYC, Intel Xeon)."]}